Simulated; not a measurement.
{"material": "Fddd TiSi₂(001) on Fm-3m CaO(100)", "family": "metals on semiconductors and insulators", "design": {"substrate": "CaO", "film": "TiSi2", "fit": 1}, "method": "One abrupt interface between two stoichiometric slabs in vacuum, at 0 K, with the film strained to the substrate. Indices are on the axes of each space group's standard setting. Each crystal was relaxed beforehand in r²SCAN+rVV10 in VASP. The learned potential PET-MAD ranked its faces and endings, and with D3 chose the arrangement, and but for magnetic metals and some other magnets set the film's thinning and inner displacements and each slab's far face, which DFT holds as they are. r²SCAN+rVV10 in our DFT code (PAW, 480 eV, dipole correction) relaxed up to 6 Å on each side of the interface, and the same atoms of each slab alone, for up to three pairs of endings. The values are those of the pair with the highest work of separation less the cost of its two cuts, which is the potential's less what the bare slabs gain in DFT. Band edges are those of the unstrained bulk crystals in HSE06, plus any spin–orbit shift from r²SCAN in VASP, lined up by the atoms' potentials in each slab's middle, and followed to the interface along any field there.", "check_against_measurements": {"summary": "The barriers were compared with published measurements on 249 pairs, whatever face was measured and with a pair's two barriers related by its measured gap, and were 0.45 eV off for electrons and 0.53 for holes (root mean square), with the largest misses on wide gaps. Their differences between two substrates under one metal beat predicting none, though for electrons only narrowly without the gaps of over 5 eV, but those between two metals on one substrate didn't: they were 0.44 eV off against 0.38, though 70% of those measured at 0.2 eV or more had the right sign. The works were compared with those of 62 pairs, mostly from liquid drops on ceramics or glass and then raised by 28% (the median by which the solid metals' calculated surface energies exceed their liquids' measured surface tensions), and were 0.76 J/m² too high on average, most of all on nitrides, SiC and diamond, and their differences were worse than predicting none (1.04 against 0.54 J/m²). The dipole is unchecked. Where two metals' barriers were calculated to differ by 0.65 eV or more, the measured difference was typically a third of that, so a ranking of metals is the calculation's, and may not hold in real contacts. The 25 electron barriers that were calculated at 0.6 eV or less, with 1.5 eV or more for holes, were 0.5 eV too low on average. About a fifth of the library was added after this comparison: most of its magnets, ordered alloys and semimetals, every crystal of over 24 atoms, and those with Pr, Nd or a noble gas. Eleven electron barriers with those metals, seven of them Cr's, were then 0.77 eV off, or 0.43 without Cr on BN, which was 2.2 eV too low. Three more were stopped unfinished.", "properties": {"electron barrier": {"bar": "missed, with an error in a change of substrate of 0.63 eV, against a bar of 0.40 and 1.31 for predicting no change", "least_change_taken_as_resolved": "0.65 eV"}, "hole barrier": {"bar": "missed, with an error in a change of substrate of 0.80 eV, against a bar of 0.40 and 1.71 for predicting no change", "least_change_taken_as_resolved": "0.8 eV"}}, "failed": {"a barrier's change between two metals on one substrate": "an error of 0.44 eV, against a bar of 0.40 and 0.38 for predicting no change", "work of separation": "an error in a change of 1.04 J/m², against a bar of 0.45 and 0.54 for predicting no change"}}, "known_limit": "Against measurements of liquid metals on crystals with a gap, this method's works of separation did worse than predicting no change. They are those of ideal, clean faces, and can be many times the measured ones, above all on diamond, SiC and nitrides. Our DFT code often warns that a k-mesh, which is shifted off Γ, lacks the crystal's symmetry. For 107 bulk crystals with that warning, the HSE06 gaps were within 0.1 eV of VASP's. Its effect on the slabs is untested.", "warnings": ["Nothing tests how far the two crystals would react in time, or whether this interface could be grown. Other faces, endings or oxygen contents can give very different values."], "substrate": {"formula": "CaO", "space_group": "Fm-3m", "lattice_lengths_A": [4.793, 4.793, 4.793], "face": "(100)", "cells_in_the_ending": 1, "outer_planes_before_relaxing": "CaO, CaO at 2.4 Å", "on_the_relaxed_bare_face": "each element's outermost atom lies at a depth of 0.0 Å for Ca and 0.0 Å for O", "hse06_gap_eV": 5.31, "r2scan_rvv10_gap_without_spin_orbit_coupling_eV": 4.16, "spin_orbit_coupling_included": false, "bare_ionisation_energy_eV": 5.2, "bare_electron_affinity_eV": -0.12}, "film": {"formula": "TiSi2", "space_group": "Fddd", "lattice_lengths_A": [4.777, 8.226, 8.508], "face": "(001)", "cells_in_the_ending": 1, "outer_planes_before_relaxing": "TiSi₂, TiSi₂ at 2.1 Å", "on_the_relaxed_bare_face": "each element's outermost atom lies at a depth of 0.0 Å for Ti and 0.0 Å for Si", "note": "The lattice lengths are the unstrained crystal's, and the bare levels the strained film's.", "bare_work_function_eV": 3.76}, "fit": "3 cells of TiSi₂(001) on 5 of CaO(100), with [100] along [001], in 57.4 Å² and 134 atoms; the film is strained by +0.3% and −2.9% in the plane and +0.7% along its normal", "values": {"electron_barrier_eV": 1.49, "hole_barrier_eV": 3.82, "work_of_separation_J_per_m2": 0.91, "shortest_distance_across_A": 2.01, "interface_dipole_eV": 2.38}, "standard_errors": {}, "definitions": {"electron_barrier_eV": "The substrate's conduction edge less the Fermi level.", "hole_barrier_eV": "The Fermi level less the substrate's valence edge.", "work_of_separation_J_per_m2": "The energy to part the interface into two relaxed slabs, with the film still strained.", "shortest_distance_across_A": "The shortest distance between an atom of the substrate and one of the film.", "interface_dipole_eV": "How far joining raises the film's levels against the substrate's, from where a common vacuum level puts them."}, "search": ["the learned potential PET-MAD, with D3's dispersion, relaxed 32 placings, and has a work of separation of 1.12 J/m² for this one", "CaO ends, before relaxing and in one cell of its face, in CaO, CaO at 2.4 Å", "TiSi₂ ends, before relaxing and in one cell of its face, in TiSi₂, TiSi₂ at 2.1 Å"], "other_endings": [], "bonding": "shortest distance across 2.01 Å (Ti–O, the film's atom first); contacts within 1.17 times their covalent radii and 0.7 Å of both atoms' shortest: Ti–O 3.5 per nm² at 2.01 Å, Si–Ca 10.4 per nm² at 2.98–3.30 Å, Ti–Ca 1.7 per nm² at 3.26 Å", "structure": {"cell_A": [[3.389, 3.389, 0.0], [-10.168, 6.778, 0.0], [0.0, 0.0, 44.8]], "symbols": "Ca O Ca O Ca O Ca O Ca O Ca O Ca O Ca O Ca O Ca O Ca O Ca O Ca O Ca O Ca O Ca O Ca O Ca O Ca O Ca O Ca O Ca O Ca O Ca O Ca O Ca O Ca O Ca O Ca O Ca O Ca O Ca O Ca O Ca O Ca O Ca O Ca O Ca O Ca O Ca O Ti Si Si Ti Si Si Ti Si Si Ti Si Si Ti Si Si Ti Si Si Ti Si Si Ti Si Si Ti Si Si Ti Si Si Ti Si Si Ti Si Si Ti Si Si Ti Si Si Ti Si Si Ti Si Si Ti Si Si Ti Si Si", "substrate_atoms": 80, "positions_from_the_learned_potential_A": [[-5.08, 8.47, 7.22], [-6.78, 6.78, 7.25], [-6.78, 6.78, 9.59], [-5.08, 8.47, 9.6], [-5.08, 8.47, 11.98], [-6.78, 6.78, 11.98], [-6.78, 6.78, 14.37], [-5.08, 8.47, 14.37], [-5.08, 8.47, 16.77], [-6.78, 6.78, 16.77], [-6.78, 6.78, 19.17], [-5.08, 8.47, 19.17], [-5.07, 8.46, 21.6], [-6.83, 6.83, 21.77], [-6.57, 6.56, 24.26], [-4.82, 8.2, 24.69], [-1.69, 5.08, 7.22], [-3.39, 3.39, 7.25], [-3.39, 3.39, 9.59], [-1.7, 5.08, 9.6], [-1.69, 5.08, 11.98], [-3.39, 3.39, 11.98], [-3.39, 3.39, 14.37], [-1.69, 5.08, 14.37], [-1.69, 5.08, 16.77], [-3.39, 3.39, 16.77], [-3.39, 3.39, 19.17], [-1.69, 5.08, 19.17], [-1.7, 5.09, 21.46], [-3.39, 3.39, 21.49], [-3.39, 3.39, 23.83], [-1.69, 5.09, 23.67], [-5.08, 5.08, 7.22], [-3.39, 6.78, 7.25], [-3.39, 6.78, 9.59], [-5.08, 5.08, 9.6], [-5.08, 5.08, 11.98], [-3.39, 6.78, 11.98], [-3.39, 6.78, 14.37], [-5.08, 5.08, 14.37], [-5.08, 5.08, 16.77], [-3.39, 6.78, 16.77], [-3.39, 6.78, 19.17], [-5.08, 5.08, 19.17], [-5.09, 5.08, 21.54], [-3.44, 6.83, 21.54], [-3.24, 6.62, 23.99], [-5.04, 5.04, 23.75], [-8.47, 8.47, 7.22], [-6.78, 10.16, 7.25], [-6.78, 10.17, 9.59], [1.69, 1.69, 9.6], [1.69, 1.69, 11.98], [-10.17, 6.78, 11.98], [3.39, 3.39, 14.37], [1.69, 1.69, 14.37], [1.69, 1.69, 16.77], [-10.17, 6.78, 16.77], [3.39, 3.39, 19.17], [1.69, 1.69, 19.17], [1.69, 1.7, 21.6], [-6.73, 10.12, 21.77], [-0.21, 0.22, 24.25], [1.45, 1.96, 24.68], [-1.69, 1.69, 7.22], [-0.0, 3.39, 7.25], [0.0, 3.39, 9.59], [-1.7, 1.69, 9.6], [-1.69, 1.69, 11.98], [0.0, 3.39, 11.98], [0.0, 3.39, 14.37], [-1.69, 1.69, 14.37], [-1.69, 1.69, 16.77], [0.0, 3.39, 16.77], [-0.0, 3.39, 19.17], [-1.69, 1.69, 19.17], [-1.69, 1.7, 21.54], [0.05, 3.34, 21.55], [-0.15, 3.55, 23.99], [-1.73, 1.75, 23.75], [-6.77, 8.46, 37.58], [-7.5, 5.92, 37.54], [0.75, 0.83, 37.54], [-4.51, 7.9, 35.44], [-7.11, 7.14, 35.43], [-6.42, 9.79, 35.43], [-8.46, 6.76, 33.31], [-0.19, 1.9, 33.31], [-6.56, 4.85, 33.31], [-0.56, 0.55, 31.18], [-5.42, 8.81, 31.21], [-8.12, 8.11, 31.21], [-6.77, 8.46, 29.12], [-7.57, 5.79, 29.07], [0.81, 0.96, 29.06], [1.22, 2.17, 26.63], [-7.13, 7.06, 27.1], [-6.41, 9.86, 27.1], [-1.12, 2.81, 37.58], [1.54, 3.66, 37.54], [-0.38, 5.35, 37.54], [1.14, 2.25, 35.44], [-1.46, 1.49, 35.43], [-0.77, 4.14, 35.43], [0.58, 4.5, 33.31], [-1.32, 6.42, 33.31], [2.48, 2.59, 33.31], [-1.69, 5.07, 31.21], [0.22, 3.16, 31.19], [-2.46, 2.46, 31.21], [-1.13, 2.79, 29.09], [1.49, 3.55, 28.99], [-0.33, 5.4, 29.12], [-3.38, 3.38, 27.08], [-1.53, 1.46, 26.91], [-0.76, 4.17, 26.98], [-5.64, 3.94, 37.58], [-2.98, 4.79, 37.54], [-4.9, 6.48, 37.54], [-3.38, 3.38, 35.44], [-2.59, 6.01, 35.43], [-5.29, 5.27, 35.43], [-3.94, 5.63, 33.31], [-5.84, 7.55, 33.31], [-2.04, 3.72, 33.31], [-6.2, 6.2, 31.18], [-4.3, 4.29, 31.21], [-3.59, 6.98, 31.19], [-5.63, 3.96, 29.09], [-3.03, 4.74, 29.12], [-4.86, 6.59, 28.99], [-4.58, 7.97, 26.63], [-2.62, 5.97, 26.97], [-5.23, 5.29, 26.91]], "relaxed_positions_A": [[-5.08, 8.47, 7.22], [-6.78, 6.78, 7.25], [-6.78, 6.78, 9.59], [-5.08, 8.47, 9.6], [-5.08, 8.47, 11.98], [-6.78, 6.78, 11.98], [-6.78, 6.78, 14.37], [-5.08, 8.47, 14.37], [-5.08, 8.47, 16.77], [-6.78, 6.78, 16.77], [-6.78, 6.78, 19.17], [-5.08, 8.47, 19.17], [-5.07, 8.46, 21.6], [-6.83, 6.83, 21.72], [-6.59, 6.59, 24.24], [-4.85, 8.22, 24.65], [-1.69, 5.08, 7.22], [-3.39, 3.39, 7.25], [-3.39, 3.39, 9.59], [-1.7, 5.08, 9.6], [-1.69, 5.08, 11.98], [-3.39, 3.39, 11.98], [-3.39, 3.39, 14.37], [-1.69, 5.08, 14.37], [-1.69, 5.08, 16.77], [-3.39, 3.39, 16.77], [-3.39, 3.39, 19.17], [-1.69, 5.08, 19.17], [-1.69, 5.08, 21.49], [-3.39, 3.39, 21.48], [-3.39, 3.39, 23.89], [-1.69, 5.08, 23.69], [-5.08, 5.08, 7.22], [-3.39, 6.78, 7.25], [-3.39, 6.78, 9.59], [-5.08, 5.08, 9.6], [-5.08, 5.08, 11.98], [-3.39, 6.78, 11.98], [-3.39, 6.78, 14.37], [-5.08, 5.08, 14.37], [-5.08, 5.08, 16.77], [-3.39, 6.78, 16.77], [-3.39, 6.78, 19.17], [-5.08, 5.08, 19.17], [-5.08, 5.08, 21.54], [-3.43, 6.83, 21.52], [-3.24, 6.65, 23.98], [-5.04, 5.06, 23.74], [-8.47, 8.47, 7.22], [-6.78, 10.16, 7.25], [-6.78, 10.17, 9.59], [1.69, 1.69, 9.6], [1.69, 1.69, 11.98], [-10.17, 6.78, 11.98], [3.39, 3.39, 14.37], [1.69, 1.69, 14.37], [1.69, 1.69, 16.77], [-10.17, 6.78, 16.77], [3.39, 3.39, 19.17], [1.69, 1.69, 19.17], [1.68, 1.7, 21.6], [-6.73, 10.12, 21.72], [-0.19, 0.19, 24.24], [1.47, 1.94, 24.65], [-1.69, 1.69, 7.22], [-0.0, 3.39, 7.25], [0.0, 3.39, 9.59], [-1.7, 1.69, 9.6], [-1.69, 1.69, 11.98], [0.0, 3.39, 11.98], [0.0, 3.39, 14.37], [-1.69, 1.69, 14.37], [-1.69, 1.69, 16.77], [0.0, 3.39, 16.77], [0.0, 3.39, 19.17], [-1.69, 1.69, 19.17], [-1.7, 1.7, 21.54], [0.04, 3.34, 21.52], [-0.15, 3.52, 23.99], [-1.74, 1.71, 23.74], [-6.77, 8.47, 37.67], [-7.5, 5.93, 37.62], [0.74, 0.84, 37.63], [-4.51, 7.9, 35.53], [-7.12, 7.14, 35.51], [-6.42, 9.79, 35.52], [-8.47, 6.77, 33.4], [-0.2, 1.91, 33.39], [-6.56, 4.85, 33.39], [-0.57, 0.55, 31.25], [-5.43, 8.82, 31.29], [-8.11, 8.11, 31.29], [-6.77, 8.46, 29.18], [-7.57, 5.79, 29.12], [0.8, 0.97, 29.12], [1.23, 2.15, 26.63], [-7.11, 7.05, 27.13], [-6.43, 9.88, 27.13], [-1.12, 2.82, 37.67], [1.53, 3.67, 37.62], [-0.39, 5.36, 37.63], [1.14, 2.25, 35.53], [-1.47, 1.49, 35.51], [-0.77, 4.14, 35.52], [0.57, 4.51, 33.4], [-1.33, 6.43, 33.39], [2.48, 2.59, 33.39], [-1.69, 5.08, 31.29], [0.23, 3.16, 31.27], [-2.46, 2.46, 31.29], [-1.14, 2.81, 29.16], [1.51, 3.57, 29.02], [-0.34, 5.37, 29.18], [-3.38, 3.38, 27.15], [-1.49, 1.58, 26.92], [-0.79, 4.14, 26.97], [-5.64, 3.95, 37.67], [-2.99, 4.8, 37.62], [-4.91, 6.49, 37.63], [-3.38, 3.38, 35.53], [-2.6, 6.01, 35.51], [-5.29, 5.27, 35.52], [-3.95, 5.64, 33.4], [-5.85, 7.55, 33.39], [-2.04, 3.72, 33.39], [-6.19, 6.21, 31.25], [-4.3, 4.3, 31.29], [-3.6, 6.99, 31.27], [-5.62, 3.95, 29.16], [-3.04, 4.78, 29.18], [-4.88, 6.58, 29.02], [-4.61, 8.0, 26.63], [-2.58, 6.02, 26.97], [-5.28, 5.17, 26.91]], "largest_force_eV_per_A": 0.064}, "run_times": ["structure search with the learned potential PET-MAD and D3 (134 atoms): 147 s on 16 vCPUs (AMD EPYC).", "r²SCAN+rVV10 potentials and edges of a bulk crystal in our DFT code (2 atoms): 4 s on 16 vCPUs (AMD EPYC).", "HSE06 band edges of a bulk crystal in our DFT code (2 atoms): 9 s on 16 vCPUs (AMD EPYC).", "r²SCAN+rVV10 relaxation of a slab in our DFT code, 3 runs (54 to 134 atoms): 59 to 991 s each on 16 vCPUs (AMD EPYC, Intel Xeon).", "r²SCAN+rVV10 single point of a slab in our DFT code, 3 runs (54 to 134 atoms): 46 to 539 s each on 16 vCPUs (AMD EPYC, Intel Xeon)."]}